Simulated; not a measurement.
{"formula": "Ti10C9", "space_group": "C2/c", "property": "orbital make-up of the electronic states", "method": {"name": "r²SCAN, with Löwdin's projections of the states", "program": "our DFT code", "known_error": "In our tests on 61 crystals, our DFT code and VASP agreed within 0.05 eV on a centre and 1 point on a share nine times in ten, but another choice of orbitals often changes a share by 10 to 60% of itself, and typically moves a centre by 0.1 eV, or by 0.3 for an early metal's d and 0.7 for a metal's p."}, "notes": ["Our DFT code projects the states on free atoms' orbitals, made orthogonal by Löwdin's method, and our own script averages over energy, so counts and shares are approximate.", "A shell's centre is the mean energy of the middle 80% of its filled states, over all its element's atoms, and its marks are the means around their 10% and 90% points. Its count includes its share of the bonds, so a formally empty shell has one too.", "Energies are from the Fermi level, and states are counted down to −17 eV. A shell may have gaps between its marks, so its centre is a mean and needn't be a level. Weight in a distant band can pull a mark far out, and the centre too.", "Densities of states are of both spins, and are converged to about 5%, except beside narrow peaks and in dips. Those at the Fermi level are averaged over about 0.1 eV, so beside a steep edge they take in its tail.", "The rest of the states lies in shells that aren't named, such as most elements' outer s, or in no orbital, as between the atoms. Most metals' empty p shells aren't projected on, so their neighbours' counts and shares take in part of that weight."], "structure": {"cell": {"a": 14.979, "b": 6.139, "c": 10.151, "beta": 119.45}, "sites": [["Ti", "8f", 0.0523, 0.1354, 0.1435], ["Ti", "8f", 0.0529, 0.3856, 0.6481], ["Ti", "8f", 0.1487, 0.3717, 0.4465], ["Ti", "8f", 0.1567, 0.1226, 0.9571], ["Ti", "8f", 0.2471, 0.1245, 0.7497], ["C", "4e", 0, 0.376, 0.25], ["C", "8f", 0.0991, 0.1238, 0.55], ["C", "8f", 0.0984, 0.3734, 0.0497], ["C", "8f", 0.1983, 0.1222, 0.3497], ["C", "8f", 0.2002, 0.3736, 0.8512]], "relaxed_in": "r²SCAN", "starting_structure": "a guess, made by putting other elements into another crystal's structure, and relaxing or resizing it with learned potentials"}, "values": {"filled_shells": {"Ti 3d": {"electrons_per_atom": 2.7, "centre_eV": null, "lower_mark_eV": null, "upper_mark_eV": -0.9}, "C 2p": {"electrons_per_atom": 3.4, "centre_eV": -3.14, "lower_mark_eV": -4.8, "upper_mark_eV": -1.6}}, "states_at_the_fermi_level_per_eV_per_atom": 0.25, "mean_states_per_eV_per_atom_in_ranges_from_the_fermi_level": {"−1.5 to 0 eV": 0.27, "−0.3 to 0 eV": 0.2, "0 to 0.3 eV": 0.23, "0 to 1.5 eV": 0.31}, "shares_at_the_fermi_level_percent": {"Ti 3d": 81, "C 2p": 16, "the rest": 3}, "states_at_the_fermi_level_per_eV_per_atom_of_its_element": {"Ti 3d": 0.38, "C 2p": 0.083}}, "ground_state": {"method": "r²SCAN", "program": "our DFT code", "energy_above_hull_meV_per_atom": 1, "magnetic_order": "none"}, "notes_on_the_results": {"notes": ["Part of Ti 3d lies far down, among the s bands, which pull its lower mark down to −8.0 eV, and can pull its centre too, which comes out at −2.95 eV, so neither is given as a value.", "Within 1.5 eV of the Fermi level the density of states, per eV and atom and averaged over about 0.1 eV, is highest (0.48) at −0.75 eV. It stays above half of that from −0.88 to −0.58 eV. Within 1.5 eV of the Fermi level it is lowest (0.13) at −0.40 eV."]}, "run_times": {"this_property": ["Our DFT code, r²SCAN single point with density of states (38 atoms, 7×7×7 k-mesh, 13×13×13 k-mesh for the density of states): 6.2 min on 16 vCPUs (AMD EPYC)."]}}